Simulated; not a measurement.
{"formula": "Hf3VMn8", "space_group": "Cm", "property": "magnetic ground state among collinear orders", "method": {"name": "r²SCAN", "program": "dft", "known_error": "On metals of V to Ni other than oxides and halides in our tests, it told rightly whether a magnet has a net moment or is an antiferromagnet in 82 of 96, made strong magnets' net moments 14% too large on average, and gave moments to 13 of 22 that have no magnetic order. Its competing phases and elements may have used any of our builds. Put on one zero, their energies agreed within 0.13 meV per atom in nine of ten, but about one magnetic run in fifty ended in another state."}, "notes": ["The moments are spins alone, and a site's is that within a sphere whose radius is about 0.4 of its atom's shortest bond.", "A label such as Hf2 counts that element's sites, in the structure's order.", "The values with spin–orbit coupling rest on a further run, with no atom moved and the spins started along c. All the others leave it out.", "The polarisation is averaged over about 0.1 eV.", "Moments that are too large can reverse the polarisation's sign, as they do in iron.", "In our tests r²SCAN made most magnetic metals' net moments too large, a few by over half. A weak moment can be several times too large, and even a large one may not be real.", "r²SCAN's large moments on Mn made several metals' volumes over 5% too large in our tests."], "caution": "Some of these results are doubtful; see the notes after them.", "structure": {"cell": {"a": 8.637, "b": 5.151, "c": 8.784, "beta": 108.9}, "sites": [["Hf", "2a", 0, 0, 0], ["Hf", "2a", 0.1472, 0, 0.3738], ["Hf", "2a", 0.5255, 0, 0.5098], ["V", "2a", 0.6236, 0, 0.8784], ["Mn", "2a", 0.0764, 0, 0.6921], ["Mn", "2a", 0.3088, 0, 0.9447], ["Mn", "2a", 0.5769, 0, 0.1883], ["Mn", "2a", 0.8322, 0, 0.4391], ["Mn", "4b", 0.3255, 0.2503, 0.1907], ["Mn", "4b", 0.3287, 0.249, 0.6926]], "relaxed_in": "r²SCAN", "starting_structure": "a guess, made by putting other elements into a structure that a learned potential had relaxed, and scaling its cell"}, "values": {"magnetic_order": "ferrimagnetic", "kind_of_order_is_decided_in_this_method": true, "net_moment_μB_per_formula_unit": 4.4, "magnetisation_T": 0.28, "site_moments_μB": {"Hf2": -0.09, "Hf3": -0.26, "V": -2.14, "Mn2": 3.26, "Mn4": 3.0, "Mn5": -2.83, "Mn3": 3.16, "Mn6": 3.17, "Mn1": -2.85}, "spin_polarisation_at_fermi_level_percent": 24, "with_spin_orbit": {"sizes_of_spin_moments_μB": {"Hf": {"from": 0.02, "to": 0.26}, "V": 2.14, "Mn": {"from": 2.83, "to": 3.26}}, "net_spin_moment_μB_per_formula_unit": 4.41}, "without_it_on_the_same_k_points": {"sizes_of_spin_moments_μB": {"Hf": {"from": 0.02, "to": 0.26}, "V": 2.15, "Mn": {"from": 2.83, "to": 3.26}}, "net_spin_moment_μB_per_formula_unit": 4.42}, "list_of_orders": [{"order": "the ground state's order (spins opposed in 7/12 of the Mn–Mn pairs at 2.54 Å and 2/3 of the Mn–V pairs at 2.97 Å)", "energy_meV_per_magnetic_atom": -72}, {"order": "spins opposed in 2/3 of the Mn–Mn pairs at 2.54 Å and half of the Mn–V pairs at 2.97 Å", "energy_meV_per_magnetic_atom": -60}, {"order": "spins opposed in 7/12 of the Mn–Mn pairs at 2.54 Å and 3/4 of the Mn–V pairs at 2.97 Å", "energy_meV_per_magnetic_atom": -49}, {"order": "Mn opposed to V (spins opposed in none of the Mn–Mn pairs at 2.54 Å and all of the Mn–V pairs at 2.97 Å) (2.7 μB on V)", "energy_meV_per_magnetic_atom": 0}]}, "ground_state": {"method": "r²SCAN", "program": "dft", "energy_above_hull_meV_per_atom": 84}, "notes_on_the_results": {"notes": ["By their coarse meshes of k-points, the list's energies can be several meV off.", "The crystal's relaxation began in space group R3m with 12 atoms in the primitive cell, and didn't keep that symmetry.", "Spins are opposed in all of the Mn1–Mn2 pairs at 2.46 Å and in all of the Mn2–Mn5 pairs at 2.48 Å.", "This is the lowest state found from 93 collinear starts. The list's distances and energies, per V or Mn atom, are from rougher runs with fewer k-points, on one structure from earlier in the search, far from the final one. With the two compared states relaxed and with the full k-points, this state lies 112 meV per V or Mn atom below the state that parallel spins led to. Some spins of a parallel start turned over by themselves, so there is no relaxed parallel state to compare with. The list leaves out further states, from −33 up.", "By our own fit to the orders' energies, the Mn–Mn pairs at 2.54 Å favour opposed spins, yet this order has 5/12 of them parallel. So a non-collinear order, which this search leaves out, may be lower."]}}